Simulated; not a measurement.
{"formula": "Fr2KGdCl6", "space_group": "Fm-3m", "property": "magnetic ordering temperature, exchange couplings and magnons", "method": {"name": "r²SCAN+rVV10 fit to collinear orders' energies, with a classical Monte Carlo", "program": "The DFT code and UppASD 6.0.2", "known_error": "Our tests had too few crystals with such spins to give its error."}, "notes": ["These values belong to the calculated collinear order, which may well not be the real one, and another order would have others.", "The couplings are from the energies of collinear orders, with the relaxed crystal held. 8 runs were made, in cells of up to 40 atoms. The k-meshes have 9 to 18 points.", "The values leave out spin–orbit coupling.", "The remaining notes are on the crystal's structure and ground state.", "Nearly all the compounds of Fr from which the hull is built are copies of like elements' compounds, so a missing competing phase is likelier than usual.", "The gap of a halide in r²SCAN+rVV10 is typically 25 to 35% too narrow, by our tests.", "With spin–orbit coupling a gap in r²SCAN+rVV10 is usually too narrow, so it needn't be nearer the real one than the gap without.", "r²SCAN+rVV10 can choose the wrong magnetic order, or give one to a crystal that really has none."], "caution": "Some of these results are doubtful; see the notes after them.", "values": {"curie_temperature_K": null}, "structure": {"cell": {"a": 11.166}, "sites": [["Fr", "8c", 0.25, 0.25, 0.25], ["K", "4a", 0, 0, 0], ["Gd", "4b", 0.5, 0.5, 0.5], ["Cl", "24e", 0.2629, 0, 0]], "relaxed_in": "r²SCAN+rVV10", "starting_structure": "a guess, made by putting other elements into another crystal's structure, with its cell estimated from like compounds, by learned potentials and a fit to DFT's volumes"}, "ground_state": {"method": "r²SCAN+rVV10", "program": "dft", "energy_above_hull_meV_per_atom": 0, "magnetic_order": "ferromagnetic", "kind_of_order_is_decided_in_this_method": false}, "notes_on_the_results": {"notes": ["The fit is too poor for any of the figures below to be given as a value. Such a misfit comes from couplings of more than two spins, from orbitals that are filled differently in different orders, or from longer couplings than could be fitted.", "They are fitted to E = −Σ J e·e over pairs of unit vectors, so a positive J favours parallel spins. There is 1 coupling, out to 7.9 Å, which takes in those of longer bonds. The fit misses the energies by 0.00 meV per spin, where those energies span 0.02 meV per spin. The spins are Gd 7.0 μB, by the orders' net moments.", "No coupling reaches 0.01 meV, so its spins are as good as free, and there are no values.", "The remaining notes are on the crystal's structure and ground state.", "The magnetic order is undecided, since the lowest states are too close to rank with confidence. The spins lie 7.9 Å or more apart and hardly couple, so they would be paramagnetic at all but the lowest temperatures."]}, "run_times": {"this_property": ["r²SCAN+rVV10 single point, 4 runs (20 atoms, spin-polarised): from 3.0 min (18 k-points) to 4.5 min (16 k-points) on 4 vCPUs (Intel Xeon), summing to 15 min.", "r²SCAN+rVV10 single point, 4 runs (40 atoms, 9 k-points, spin-polarised): 64 s to 2.6 min each on 16 vCPUs (Intel Xeon), summing to 8.1 min.", "Together these used 3.2 vCPU-hours."]}}